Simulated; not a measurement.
{"property": "segregation of a dopant, solute or vacancy to a planar fault", "host": "GaAs", "host_structure": "zinc-blende", "fault": "intrinsic stacking fault on (1 1 1)", "guest": "Si on a site of Ga, at a charge of +1", "series": ["Guests on sites of Ga at the intrinsic stacking fault on (1 1 1) in zinc-blende GaAs"], "definition": "A segregation energy is that of the cell with the guest at a site, less that with it at the reference, 12.7 Å from the fault's middle. A negative one means that the fault binds the guest. The cell has a uniform background of opposite charge, and no free carriers. The record is for this charge alone, which needn't be the stable one. The fault is polar: in r²SCAN an electron's potential energy steps by +0.002 eV across it, as the height rises towards the cation face. So a positive guest lies 0.002 eV higher anywhere below the fault, until free carriers screen the step. Its energies are shifted to count from the crystal on the other side, with the repeated cell's own field taken out. Every method takes r²SCAN's step, so they agree more than they otherwise would. ", "method": "r²SCAN in VASP 6.6.1, with plane waves and PAW, in a fixed periodic cell of 192 sites, in which the faults lie 26 Å apart and the guest 13.9 Å from its images. The learned potential PET-MAD, which knows no charge, relaxed 20 starts, with the guest or its neighbours pushed off each site. r²SCAN relaxed every atom, from each ideal site, shaken and without symmetry. It took the PAW files As, Ga and Si, and our own optimiser moved the atoms. Any Bader charges are critic2's, on VASP's grid, and any moments are within the PAW spheres. The plane waves had a cutoff of 350 eV, with Gaussian smearing of 0.01 eV, and energies are taken to zero width. The k-mesh was 2×2×1, shifted off Γ. Each final structure was run with and without spin, unless it had closed shells and a gap of over 0.4 eV, and the lower state kept. HSE06 and PBEsol repeated the main sites as single points on r²SCAN's structures, at 350 and 350 eV. The structures were scaled by 1.002 for PBEsol, which brings the pure host to that functional's own volume. HSE06 began from r²SCAN's spin, at the one k-point (¼, ¼, ¼) and with a coarser grid for the orbitals, and its energies add r²SCAN's change from those to its own mesh and grid. There is no spin–orbit coupling, and no vibration or temperature. Neighbours are listed out to 3.00 Å, or to 1.22 times the nearest one's distance if that is more. The clean fault's and the perfect crystal's values are from smaller cells, with their own meshes and cutoffs. VASP's warning BRMIX is harmless where it comes from starting a charged cell with neutral atoms' densities.", "known_errors": "No segregation energy has been checked against a measurement. Wider or longer cells moved ten guests' energies by 0.003 eV (3%) on average, and at most by 0.019. A search with about three times the starts, and harder shakes, changed one of 32 cases drawn at random by over 0.01 eV: an interstitial H, by 0.08. None of those guests had a lone pair. Any checks and tests that are quoted were made in another program, our DFT code, on like cells. On 33 cases in semiconductors, the two programs' segregation energies differed on average by 0.005 eV (2%) in r²SCAN and 0.004 (2%) in HSE06, and at most by 0.04 of 1.5 eV.", "segregation_energy_on_the_site_nearest_the_fault's_middle_eV": {"r2SCAN": -0.006, "HSE06": -0.004, "PBEsol": -0.01}, "agreement": "Every method is within 0.01 of zero.", "lowest_site_near_the_fault": {"height_ang": 3.7, "segregation_energy_eV": {"r2SCAN": -0.013, "HSE06": -0.013, "PBEsol": -0.014}}, "sites": [{"height_ang": 0.41, "segregation_energy_eV": {"r2SCAN": -0.006, "HSE06": -0.004, "PBEsol": -0.01}, "r2SCAN": {"without_the_guest": {"stacking": "hexagonal", "neighbours_ang": "3 As at 2.459, 1 As at 2.467"}, "neighbours_ang": "3 As at 2.395, 1 As at 2.407", "move_off_the_site_ang": 0.0, "bader_charge_e": 1.1, "gap_on_a_mesh_that_misses_the_band_edges_eV": 1.62}}, {"height_ang": -2.88, "segregation_energy_eV": {"r2SCAN": 0.011, "HSE06": 0.013, "PBEsol": 0.008}, "r2SCAN": {"without_the_guest": {"stacking": "hexagonal", "neighbours_ang": "3 As at 2.458, 1 As at 2.467"}, "neighbours_ang": "3 As at 2.397, 1 As at 2.408", "move_off_the_site_ang": 0.0, "bader_charge_e": 1.1, "gap_on_a_mesh_that_misses_the_band_edges_eV": 1.62}}, {"height_ang": 3.7, "segregation_energy_eV": {"r2SCAN": -0.013, "HSE06": -0.013, "PBEsol": -0.014}, "r2SCAN": {"without_the_guest": {"stacking": "cubic", "neighbours_ang": "4 As at 2.457"}, "neighbours_ang": "4 As at 2.394", "move_off_the_site_ang": 0.0, "bader_charge_e": 1.1, "gap_on_a_mesh_that_misses_the_band_edges_eV": 1.63}}, {"height_ang": 10.25, "segregation_energy_eV": {"r2SCAN": 0.0}, "r2SCAN": {"without_the_guest": {"stacking": "cubic", "neighbours_ang": "4 As at 2.456"}, "neighbours_ang": "4 As at 2.396", "move_off_the_site_ang": 0.01, "bader_charge_e": 1.1, "gap_on_a_mesh_that_misses_the_band_edges_eV": 1.59}}, {"height_ang": -12.71, "role": "the reference", "stands_at_eV": 0.002, "r2SCAN": {"without_the_guest": {"stacking": "cubic", "neighbours_ang": "4 As at 2.456"}, "neighbours_ang": "4 As at 2.396", "move_off_the_site_ang": 0.0, "bader_charge_e": 1.1, "gap_on_a_mesh_that_misses_the_band_edges_eV": 1.59}}], "clean_fault_r2SCAN": {"energy_mJ_per_m2": 51.6, "expansion_along_the_normal_ang": 0.034, "volume_for_each_site_ang3": 22.84}, "perfect_crystal_r2SCAN": {"space_group": "F-43m (216)", "unstrained_cell_to_which_the_indices_refer": {"a_ang": 5.672, "b_ang": 5.672, "c_ang": 5.672, "alpha": 90.0, "beta": 90.0, "gamma": 90.0}, "bulk_modulus_at_fixed_shape_and_sites_GPa": 74, "unstrained_gap_on_its_own_denser_mesh_eV": 0.98}, "structures_r2SCAN": {"about": "The atoms are those nearest the guest, in Å from it, with z along the fault's normal.", "cell_ang": [[12.032, -6.947, 0.0], [0.0, 13.893, 0.0], [0.0, 0.0, 26.231]], "at_a_height_of_0.41_ang": ["Si 0.000 0.000 0.000", "As -1.954 -1.128 -0.804", "As 0.000 2.257 -0.803", "As 1.954 -1.128 -0.804", "As 0.001 0.001 2.407", "Ga 4.010 0.031 0.026", "Ga -4.010 0.031 0.027", "Ga 2.032 3.458 0.026", "Ga -1.978 -3.489 0.026", "Ga 1.979 -3.489 0.027", "Ga -2.032 3.458 0.026", "Ga -2.024 -1.168 3.276", "Ga 2.027 -1.168 3.277", "Ga 0.001 2.340 3.277", "Ga 0.001 2.296 -3.312", "Ga -1.988 -1.148 -3.312", "Ga 1.988 -1.148 -3.312", "As 0.000 0.000 -4.147"], "at_the_reference": ["Si 0.000 0.000 0.000", "As 0.000 -0.001 2.394", "As 1.956 1.130 -0.800", "As 0.000 -2.260 -0.800", "As -1.957 1.129 -0.800", "Ga -4.011 -0.028 0.019", "Ga 1.981 3.488 0.019", "Ga 4.011 -0.029 0.019", "Ga -2.026 -1.171 3.259", "Ga -2.030 -3.460 0.019", "Ga 2.030 -3.460 0.019", "Ga 0.000 2.340 3.259", "Ga -1.982 3.488 0.019", "Ga 1.982 1.145 -3.297", "Ga 2.027 -1.171 3.259", "Ga -0.001 -2.289 -3.297", "Ga -1.983 1.145 -3.297"]}, "run_times": ["r²SCAN relaxation of the perfect crystal, in VASP (2 atoms): 119 s on 16 vCPUs (AMD EPYC).", "r²SCAN relaxation of a fault, with single points of it and of the perfect crystal, in VASP, 2 runs (16 to 28 atoms): 490 to 1,175 s each on 32 vCPUs (AMD EPYC).", "a search of a guest's sites and forms on the learned potential PET-MAD (192 atoms): 90 s on 16 vCPUs (AMD EPYC).", "r²SCAN runs of the wide cell without a guest, in VASP, 2 runs (192 atoms): 705 to 1,644 s each on 32 vCPUs (AMD EPYC).", "r²SCAN relaxation and single point of a guest at one site, in VASP, 5 runs (192 atoms): 1,729 to 17,424 s each on 32 vCPUs (AMD EPYC, Intel Xeon).", "HSE06 single points on r²SCAN's structures, in VASP, 4 runs (192 atoms): 2,477 to 3,496 s each on 32 vCPUs (AMD EPYC, Intel Xeon).", "PBEsol search for the perfect crystal's volume, in VASP (2 atoms): 22 s on 16 vCPUs (Intel Xeon).", "PBEsol single points on r²SCAN's structures, in VASP, 4 runs (192 atoms): 206 to 244 s each on 32 vCPUs (AMD EPYC)."]}